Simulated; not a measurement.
{"formula": "Ca3P6O6N8", "space_group": "P-3", "property": "lattice thermal conductivity", "of": {"temperature_K": 300}, "method": {"name": "harmonic phonons by finite displacements in r²SCAN", "program": "Our DFT code for the forces and phonopy 4.13 for the interpolation, with our own scripts for the force constants and sums", "known_error": "In our tests of r²SCAN, 11 of 136 crystals with a measured structure had an imaginary mode, and in 7 crystals whose lowest mode was at 20i to 73i cm⁻¹, VASP's lay within 9 cm⁻¹ of it."}, "notes": ["The remaining notes are on the crystal's structure and ground state.", "The gap in r²SCAN is typically 20 to 30% too narrow, by our tests."], "caution": "Some of these results are doubtful; see the notes after them.", "structure": {"cell": {"a": 7.224, "c": 5.834}, "sites": [["Ca", "1a", 0, 0, 0], ["Ca", "2d", "1/3", "2/3", 0.1184], ["P", "6g", 0.1779, 0.3966, 0.6172], ["O", "6g", 0.0748, 0.3605, 0.8532], ["N", "2d", "1/3", "2/3", 0.5878], ["N", "6g", 0.0334, 0.3338, 0.3896]], "relaxed_in": "r²SCAN", "starting_structure": "a guess, made by putting other elements into another crystal's structure, and relaxing or resizing it with learned potentials"}, "values": {"conductivity_W_per_m_K": null}, "ground_state": {"method": "r²SCAN", "program": "our DFT code", "energy_above_hull_meV_per_atom": 4, "magnetic_order": "none"}, "notes_on_the_results": {"notes": ["No conductivity was calculated, since the Boltzmann equation needs every phonon to be real.", "There are imaginary modes at 1 of the 4 wavevectors that were calculated. The lowest calculated mode is 21i cm⁻¹ at L. It has 38% of its kinetic energy on Ca, 22% on N, 20% on P and 20% on O, and moves the atoms mostly perpendicular to c. So the crystal would probably distort at 0 K, unless zero-point motion prevents it. Heat can make such a structure stable, which harmonic phonons can't show."]}, "run_times": {"this_property": ["Our DFT code, r²SCAN single point, 25 runs (23 atoms, 48 k-points): 14 to 24 s each on 4 vCPUs (AMD EPYC), summing to 8.8 min.", "Our DFT code, r²SCAN single point, 84 runs (46 atoms, 24 k-points): 10 to 21 s each on 16 vCPUs (AMD EPYC), summing to 21 min.", "Our DFT code, r²SCAN DFPT permittivity and Born charges with their ground state (23 atoms, 4×4×4 k-mesh, further k-points of its own for the field's response): 11 s on 16 vCPUs (AMD EPYC).", "phonopy, phonon spectrum and thermal properties from given force constants (23 atoms): 12 s on 4 vCPUs (AMD EPYC).", "phonopy, phonon density of states from given force constants (23 atoms): 6 s on 4 vCPUs (AMD EPYC).", "Together these used 6.4 vCPU-hours."]}}